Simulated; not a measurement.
{"property": "how strain changes a point defect's energies", "host": "zinc-blende GaAs", "formula": "GaAs", "defect": "C on a site of As paired with Se on a site of As", "symbol": "C_As–Se_As", "method": "Plane-wave PAW DFT, in a supercell of 256 sites with one k-point away from Γ, Gaussian smearing of 0.01 eV and no symmetry, at 0 K and without vibrations, dispersion or spin–orbit coupling. Each charge starts from its own lowest site, structure and spin, which a search of many sites, rebonded shapes and random moves had found in r²SCAN and HSE06, without strain and with an older build. HSE06 relaxed the atoms to 0.005 eV/Å without strain, and to 0.01 at each strain of the series. DD-r²SCAN and r²SCAN each moved the atoms again, without strain. Each method has its own lattice and elastic constants, and its cutoff's middle is 390 eV in HSE06, 450 eV in DD-r²SCAN and 450 eV in r²SCAN. DD-r²SCAN is a dielectric-dependent global hybrid on r²SCAN, whose 8.6% of exact exchange is the inverse of r²SCAN's optical permittivity. G₀W₀ gives only the slope of the host's gap, on r²SCAN's orbitals and lattice and among 6×6×6 k-points, and warned that its gap or screening isn't converged. Each relaxed cell was searched for lower electronic states. A strained one starts from the unstrained structure and magnetic order, so another form may come lower under strain. Dipoles come from the stress less the perfect supercell's, averaged over the defect's own symmetry.", "known_error": "Against measurements, and as a share of their mean size, HSE06 missed the volumes of 12 dopants in Si, Ge, GaAs and diamond by 20% on average, the pressure shifts of 16 levels in Si, Ge, GaAs and InP by 19%, and the traceless dipoles of 6 defects in Si and diamond by 26%, with every clear sign right. Most of those levels' shifts are largely the band's own. No other host was checked, and so no oxide or nitride.", "definitions": "Strain and stress are positive in tension. The conventional cell's a lies along x and its b in the plane of x and y, and tensors are listed as xx, yy, zz, yz, xz and xy. The elastic dipole is minus the formation energy's slope in the strain, with the atoms' chemical potentials fixed. The relaxation volume is that energy's slope in the pressure, where 1 Å³ is 6.24 meV/GPa. It's the crystal's change of volume at a fixed number of sites. An atom's listed neighbours are only its nearest, and may leave out bonds that are over about a tenth longer. Under biaxial strain the crystal is a film on the named plane with a free face, and under uniaxial stress a bar along the named direction with free sides, both by linear elasticity. Slopes are for the printed orientation under each equivalent plane or direction. The series takes at each sign the one that lowers the energy most, as if the defect could turn.", "notes": [], "host_crystal": {"space_group": "F-43m", "a_b_c_Å": {"HSE06": [5.684, 5.684, 5.684], "DD-r²SCAN": [5.658, 5.658, 5.658], "r²SCAN": [5.668, 5.668, 5.668]}, "volume_per_atom_Å3": {"HSE06": 22.95, "DD-r²SCAN": 22.64, "r²SCAN": 22.76}, "bulk_modulus_GPa": {"HSE06": 72, "DD-r²SCAN": 75, "r²SCAN": 72}, "elastic_constants_in_HSE06_GPa": {"C11": 117, "C12": 50, "C44": 60}, "band_gap_eV": {"HSE06": 1.28, "DD-r²SCAN": 1.4, "r²SCAN": 0.96}, "gap_under_pressure_meV_per_GPa": {"HSE06": 117.0, "DD-r²SCAN": 113.9, "r²SCAN": 110.7, "G₀W₀": 123.9}}, "states": [{"charge": 0, "net_spin_μB": 0, "structure_in_HSE06": {"point_group_within_0.04_Å": "m", "in_words": "One C has 4 Ga at 2.02 to 2.06 Å, and lies on a site of As, which in the perfect crystal has 4 neighbours at a mean 2.46 Å. One Se has 4 Ga at 2.54 to 2.71 Å, and lies on a site of As, which in the perfect crystal has 4 neighbours at a mean 2.46 Å. The host's other largest moves are Ga by 0.48 Å, Ga by 0.42 Å, Ga by 0.41 Å and Ga by 0.38 Å.", "nearest_atoms_Å": ["C -1.40 -1.40 0.00", "Se 1.40 1.40 0.00", "Ga -0.29 -0.29 1.27", "Ga -0.21 -2.59 -1.17", "Ga -2.59 -0.21 -1.17", "Ga -2.59 -2.59 1.18", "Ga 2.90 -0.02 -1.49", "Ga -0.02 2.90 -1.49", "Ga 2.90 2.90 1.45"]}, "Bader_charges_and_volumes_in_HSE06": "C -1.48 e and 17.4 Å³; Se -0.86 e and 31.5 Å³; the perfect host's As -0.82 e and 29.4 Å³; the perfect host's Ga +0.82 e and 16.5 Å³", "elastic_dipole_eV": {"HSE06": [-11.0, -11.0, -11.7, -0.3, -0.3, 0.7], "DD-r²SCAN": [-11.0, -11.0, -11.6, -0.3, -0.3, 0.7], "r²SCAN": [-10.7, -10.7, -11.3, -0.3, -0.3, 0.7]}, "relaxation_volume_Å3": {"HSE06": -25.0, "DD-r²SCAN": -24.0, "r²SCAN": -24.1}, "slopes_of_the_formation_energy": {"meV_per_%_of_biaxial_strain": {"(0 0 1)": {"HSE06": 122, "DD-r²SCAN": 121, "r²SCAN": 117}, "(0 1 0), (1 0 0)": {"HSE06": 133, "DD-r²SCAN": 132, "r²SCAN": 129}}, "meV_per_%_of_strain_under_uniaxial_stress": {"[1 1 0]": {"HSE06": 52, "DD-r²SCAN": 52, "r²SCAN": 51}, "[1 -1 0]": {"HSE06": 67, "DD-r²SCAN": 67, "r²SCAN": 65}, "[1 0 -1], [0 1 -1]": {"HSE06": 62, "DD-r²SCAN": 62, "r²SCAN": 60}, "[0 1 1], [1 0 1]": {"HSE06": 68, "DD-r²SCAN": 68, "r²SCAN": 66}}}}], "agreement_of_the_methods": "Each of the defect's volumes and slopes has 3 methods. Of the 7 that aren't close to zero, they agree on every sign, and their range is a median 3% of the largest size.", "series_in_HSE06": {"hydrostatic_pressure": {"volume_change_%": [-1.5, 0.0, 1.5], "pressure_GPa": [1.12, 0.0, -1.04], "band_gap_eV": [1.413, 1.285, 1.158], "charge_0": {"change_in_formation_energy_meV": [-173, 0, 165], "mean_distance_from_C_to_its_4_nearest_Ga_Å": [2.034, 2.044, 2.053], "mean_distance_from_Se_to_its_4_nearest_Ga_Å": [2.576, 2.591, 2.607]}}, "biaxial_strain_on_(0 0 1)_unless_another_is_named": {"strain_%": [-2.0, -1.0, 0.0, 1.0, 2.0], "stress_GPa": [-2.67, -1.29, 0.0, 1.2, 2.32], "volume_change_per_unit_strain": 1.15, "band_gap_eV": [1.392, 1.342, 1.285, 1.114, 0.947], "charge_0": {"plane": ["(0 1 0)", "(0 1 0)", null, "(0 0 1)", "(0 0 1)"], "change_in_formation_energy_meV": [-280, -137, 0, 118, 229], "mean_distance_from_C_to_its_4_nearest_Ga_Å": [2.028, 2.036, 2.044, 2.05, 2.057], "mean_distance_from_Se_to_its_4_nearest_Ga_Å": [2.57, 2.58, 2.591, 2.606, 2.621]}}, "uniaxial_stress_along_[1 1 0]_unless_another_is_named": {"strain_%": [-1.0, 0.0, 1.0], "stress_GPa": [-1.25, 0.0, 1.19], "volume_change_per_unit_strain": 0.56, "band_gap_eV": [1.27, 1.285, 1.2], "charge_0": {"direction": ["[0 1 1]", null, "[1 1 0]"], "change_in_formation_energy_meV": [-70, 0, 50], "mean_distance_from_C_to_its_4_nearest_Ga_Å": [2.04, 2.044, 2.046], "mean_distance_from_Se_to_its_4_nearest_Ga_Å": [2.586, 2.591, 2.601]}}}, "run_times": ["HSE06 relaxation and search for lower states of the perfect supercell, in the DFT code (256 atoms): 90 s on one H200.", "HSE06 relaxation and search for lower states, in the DFT code (256 atoms): 113 s on one H100.", "HSE06 relaxations and searches for lower states under strain of the perfect supercell, in the DFT code, 5 runs (256 atoms): 169 to 315 s each on one H200.", "HSE06 relaxations and searches for lower states under strain, in the DFT code (256 atoms): 827 s on one H100.", "DD-r²SCAN relaxation and search for lower states of the perfect supercell, in the DFT code (256 atoms): 122 s on one H200.", "DD-r²SCAN relaxation and search for lower states, in the DFT code (256 atoms): 146 s on one H100.", "r²SCAN relaxation and search for lower states of the perfect supercell, in the DFT code (256 atoms): 281 s on 32 vCPUs (AMD EPYC).", "r²SCAN relaxation and search for lower states, in the DFT code (256 atoms): 636 s on 32 vCPUs (AMD EPYC 9755)."]}